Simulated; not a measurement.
{"formula": "GaAtCl", "space_group": "C2/m", "property": "band gap", "method": {"name": "HSE06, without phonons or spin–orbit coupling, but for the values that name the coupling", "program": "dft", "known_error": "We have no test against measurement on compounds of Po or At, and in our tests on 56 of Tl, Pb or Bi, HSE06 without spin–orbit coupling missed the measured gap by 0.5 eV on average, and was usually too wide."}, "notes": ["The change that spin–orbit coupling makes to the gap is from HSE06 made self-consistent with it.", "In our tests on 16 gaps under 4 eV, HSE06 with the coupling was 0.2 eV narrower than measured on average, and it can be 1 eV narrower in an ionic crystal.", "Coordinates of k are in the reciprocal axes of the conventional cell.", "The remaining notes are on the crystal's structure and ground state.", "Nearly all the compounds of At from which the hull is built are copies of like elements' compounds, so a missing competing phase is likelier than usual.", "Spin–orbit coupling, left out unless a result names it, is strong in At. In our r²SCAN tests it raised four astatides' formation energies by 0.2 eV per At atom, lowered KAtF₄'s by as much, and narrowed the astatides' gaps by up to 0.9 eV."], "structure": {"cell": {"a": 16.453, "b": 4.099, "c": 6.504, "beta": 107.09}, "sites": [["Ga", "4i", 0.0754, 0, 0.025], ["At", "4i", 0.3767, 0, 0.2011], ["Cl", "4i", 0.1623, 0, 0.3481]], "relaxed_in": "r²SCAN+rVV10", "starting_structure": "a guess, made by putting other elements into another crystal's structure, with its cell estimated from like compounds, by learned potentials and a fit to DFT's volumes"}, "values": {"band_gap_eV": 2.46, "gap_type": "direct", "valence_top_at": "zone-boundary point k = (1, 0, 0)", "conduction_bottom_at": "zone-boundary point k = (1, 0, 0)", "least_direct_gap_eV": 2.46, "band_gap_with_spin_orbit_eV": 2.05, "least_direct_gap_with_spin_orbit_eV": 2.05}, "ground_state": {"method": "r²SCAN+rVV10", "program": "dft", "energy_above_hull_meV_per_atom": 5, "band_gap_eV": 2.01, "band_gap_with_spin_orbit_eV": 1.68, "magnetic_order": "none"}, "run_times": {"this_property": ["HSE06 single point with band energies (6 atoms, 48 k-points, bands at 5 k-points): 29 s on 16 vCPUs (Intel Xeon).", "HSE06 single point (6 atoms, 30 k-points): 13 s on 16 vCPUs (Intel Xeon).", "HSE06+SOC single point (6 atoms, 30 k-points): 3.3 min on 16 vCPUs (Intel Xeon).", "Together these used 65 vCPU-minutes."]}}